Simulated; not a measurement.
{"material": "P6₃mc CdSe(11-20) on R-3m NaScO₂(10-14)", "family": "junctions of semiconductors and insulators", "design": {"substrate": "NaScO2", "film": "CdSe", "fit": 1}, "method": "One abrupt interface between two stoichiometric slabs in vacuum, at 0 K, with the film strained to the substrate. Indices are on the axes of each space group's standard setting. Each crystal was relaxed beforehand in r²SCAN+rVV10 in VASP. The learned potential PET-MAD ranked its faces and endings, and with D3 chose the arrangement, and but for magnetic metals and some other magnets set the film's thinning and inner displacements and each slab's far face, which DFT holds as they are. r²SCAN+rVV10 in our DFT code (PAW, 480 eV, dipole correction) relaxed up to 6 Å on each side of the interface, and the same atoms of each slab alone, for up to three pairs of endings. The values are those of the pair with the highest work of separation less the cost of its two cuts, which is the potential's less what the bare slabs gain in DFT. Band edges are those of the unstrained bulk crystals in HSE06, plus any spin–orbit shift from r²SCAN in VASP, lined up by the atoms' potentials in each slab's middle, and followed to the interface along any field there.", "check_against_measurements": {"summary": "The valence offsets were compared with published measurements on 103 pairs, whatever face was measured, and the conduction offsets on 40, many of them derived from measured gaps. They were 0.91 and 0.93 eV off (root mean square). Half of the valence offsets were within 0.38 eV, but 19 missed by over 1 eV, and the worst by 3.9 eV. Sorted afterwards, those with a face that is said to be made neutral by a partly filled plane, or with a warning of a field, did no better than predicting no change, and those with a gap of over 6 eV were about 1.2 eV off. The work and the dipole are unchecked. About a fifth of the library was added after this comparison: most of its magnets, ordered alloys and semimetals, every crystal of over 24 atoms, and those with Pr, Nd or a noble gas.", "properties": {"valence offset": {"bar": "missed, with a mean error in a change of 0.92 eV, against a bar of 0.35 and 1.76 for predicting no change", "least_change_taken_as_resolved": "0.95 eV"}, "conduction offset": {"bar": "missed, with a mean error in a change of 0.70 eV, against a bar of 0.35 and 1.42 for predicting no change", "least_change_taken_as_resolved": "0.95 eV"}}}, "known_limit": "Our DFT code often warns that a k-mesh, which is shifted off Γ, lacks the crystal's symmetry. For 107 bulk crystals with that warning, the HSE06 gaps were within 0.1 eV of VASP's. Its effect on the slabs is untested.", "warnings": ["Nothing tests how far the two crystals would react in time, or whether this interface could be grown. Other faces, endings or oxygen contents can give very different values."], "substrate": {"formula": "NaScO2", "space_group": "R-3m", "lattice_lengths_A": [3.155, 3.155, 16.061], "face": "(10-14)", "cells_in_the_ending": 1, "outer_planes_before_relaxing": "NaScO₂, NaScO₂ at 2.4 Å", "on_the_relaxed_bare_face": "each element's outermost atom lies at a depth of 0.0 Å for Na, 0.0 Å for O and 0.2 Å for Sc", "hse06_gap_eV": 5.79, "r2scan_rvv10_gap_without_spin_orbit_coupling_eV": 4.54, "spin_orbit_coupling_included": false, "bare_ionisation_energy_eV": 6.0, "bare_electron_affinity_eV": 0.21}, "film": {"formula": "CdSe", "space_group": "P6_3mc", "lattice_lengths_A": [4.328, 4.328, 7.049], "face": "(11-20)", "cells_in_the_ending": 1, "outer_planes_before_relaxing": "Cd₂Se₂, Cd₂Se₂ at 2.2 Å", "on_the_relaxed_bare_face": "each element's outermost atom lies at a depth of 0.0 Å for Se and 0.7 Å for Cd", "note": "The lattice lengths are the unstrained crystal's, and the bare levels the strained film's.", "hse06_gap_eV": 1.46, "r2scan_rvv10_gap_without_spin_orbit_coupling_eV": 1.08, "spin_orbit_coupling_included": true, "bare_ionisation_energy_eV": 6.09, "bare_electron_affinity_eV": 4.63}, "fit": "2 cells of CdSe(11-20) on 5 of NaScO₂(10-14), with [1-100] along [3-2-1-1], in 102.2 Å² and 248 atoms; the film is strained by +0.8% and −4.1% in the plane and +2.1% along its normal", "values": {"valence_offset_eV": 1.05, "conduction_offset_eV": -3.27, "work_of_separation_J_per_m2": 0.39, "shortest_distance_across_A": 2.3, "interface_dipole_eV": 1.15, "alignment": "straddling (type I), with the lower conduction edge in CdSe and the higher valence edge in CdSe"}, "standard_errors": {}, "definitions": {"valence_offset_eV": "The film's valence edge less the substrate's.", "conduction_offset_eV": "The film's conduction edge less the substrate's.", "work_of_separation_J_per_m2": "The energy to part the interface into two relaxed slabs, with the film still strained.", "shortest_distance_across_A": "The shortest distance between an atom of the substrate and one of the film.", "interface_dipole_eV": "How far joining raises the film's levels against the substrate's, from where a common vacuum level puts them."}, "search": ["the learned potential PET-MAD, with D3's dispersion, relaxed 32 placings, and has a work of separation of 0.48 J/m² for this one", "NaScO₂ ends, before relaxing and in one cell of its face, in NaScO₂, NaScO₂ at 2.4 Å", "CdSe ends, before relaxing and in one cell of its face, in Cd₂Se₂, Cd₂Se₂ at 2.2 Å"], "other_endings": [], "bonding": "shortest distance across 2.30 Å (Cd–O, the film's atom first); contacts within 1.17 times their covalent radii and 0.7 Å of both atoms' shortest: Cd–O 2.0 per nm² at 2.30–2.35 Å, Se–Na 2.9 per nm² at 2.88–3.26 Å, Se–Sc 2.0 per nm² at 2.88–3.13 Å", "structure": {"cell_A": [[3.155, 6.476, 0.0], [-12.62, 6.476, 0.0], [0.0, 0.0, 56.0]], "symbols": "O Na Sc O O Na Sc O O Na Sc O O Na Sc O O Na Sc O O Na Sc O O Na Sc O O Na Sc O O Na Sc O O Na Sc O O Na Sc O O Na Sc O O Na Sc O O Na Sc O O Na Sc O O Na Sc O O Na Sc O O Na Sc O O Na Sc O O Na Sc O O Na Sc O O Na Sc O O Na Sc O O Na Sc O O Na Sc O O Na Sc O O Na Sc O O Na Sc O O Na Sc O O Na Sc O O Na Sc O O Na Sc O O Na Sc O O Na Sc O O Na Sc O O Na Sc O O Na Sc O O Na Sc O O Na Sc O O Na Sc O Cd Cd Se Se Cd Cd Se Se Cd Cd Se Se Cd Cd Se Se Cd Cd Se Se Cd Cd Se Se Cd Cd Se Se Cd Cd Se Se Cd Cd Se Se Cd Cd Se Se Cd Cd Se Se Cd Cd Se Se Cd Cd Se Se Cd Cd Se Se Cd Cd Se Se Cd Cd Se Se Cd Cd Se Se Cd Cd Se Se Cd Cd Se Se Cd Cd Se Se Cd Cd Se Se Cd Cd Se Se", "substrate_atoms": 160, "positions_from_the_learned_potential_A": [[-6.31, 10.53, 7.54], [-7.89, 8.69, 7.51], [-7.89, 11.83, 7.74], [-9.46, 6.83, 7.77], [-7.89, 12.02, 9.76], [-6.31, 10.19, 9.89], [-6.31, 7.0, 9.86], [-7.89, 8.39, 10.02], [-6.31, 7.07, 12.0], [-7.89, 11.74, 12.13], [-7.89, 8.5, 12.13], [-9.46, 9.93, 12.26], [-7.89, 8.61, 14.26], [-6.31, 6.8, 14.39], [-6.31, 10.04, 14.39], [-7.89, 11.47, 14.52], [-6.31, 10.15, 16.52], [-7.89, 8.34, 16.65], [-7.89, 11.58, 16.65], [-9.46, 6.53, 16.77], [-7.89, 11.68, 18.78], [-6.3, 9.87, 18.91], [-6.31, 6.64, 18.9], [-7.88, 8.05, 19.02], [-6.31, 6.73, 21.02], [-7.89, 11.42, 21.12], [-7.9, 8.13, 21.16], [-9.47, 9.59, 21.26], [-7.89, 8.31, 23.21], [-9.52, 6.47, 23.57], [-6.36, 9.73, 23.28], [-7.87, 11.07, 23.43], [-6.31, 4.05, 7.54], [-4.73, 8.69, 7.51], [-7.89, 5.35, 7.74], [-6.31, 6.83, 7.77], [-7.89, 5.54, 9.76], [-6.31, 3.71, 9.89], [-3.16, 7.0, 9.86], [-4.73, 8.39, 10.02], [-3.16, 7.07, 12.0], [-7.89, 5.27, 12.13], [-4.73, 8.5, 12.13], [-6.31, 9.93, 12.26], [-4.73, 8.61, 14.26], [-3.16, 6.8, 14.39], [-6.31, 3.56, 14.39], [-7.89, 4.99, 14.52], [-6.31, 3.67, 16.52], [-4.73, 8.34, 16.65], [-7.89, 5.1, 16.65], [-6.31, 6.53, 16.77], [-7.89, 5.21, 18.78], [-6.31, 3.4, 18.93], [-3.16, 6.65, 18.9], [-4.73, 8.06, 19.04], [-3.16, 6.75, 21.02], [-7.87, 4.94, 21.2], [-4.72, 8.13, 21.19], [-6.29, 9.6, 21.27], [-4.75, 8.25, 23.25], [-6.35, 6.5, 23.72], [-3.16, 9.63, 23.48], [-7.91, 4.52, 23.76], [-3.16, 4.05, 7.54], [-1.58, 8.69, 7.51], [-4.73, 5.35, 7.74], [-3.15, 6.83, 7.77], [-4.73, 5.54, 9.76], [-3.16, 3.71, 9.89], [-0.0, 7.0, 9.86], [-1.58, 8.39, 10.02], [-0.0, 7.07, 12.0], [-4.73, 5.27, 12.13], [-1.58, 8.5, 12.13], [-6.31, 3.46, 12.26], [-1.58, 8.61, 14.26], [0.0, 6.8, 14.39], [-3.16, 3.56, 14.39], [-4.73, 4.99, 14.52], [-3.16, 3.67, 16.52], [-1.58, 8.34, 16.65], [-4.73, 5.1, 16.65], [-3.16, 6.53, 16.77], [-4.73, 5.21, 18.78], [-3.16, 3.4, 18.91], [-0.0, 6.65, 18.9], [-1.58, 8.06, 19.03], [0.0, 6.76, 21.0], [-4.74, 4.95, 21.2], [-1.58, 8.15, 21.2], [-3.15, 9.61, 21.38], [-1.54, 8.29, 23.26], [-3.09, 6.46, 23.63], [-3.07, 3.27, 23.35], [-4.7, 4.57, 23.87], [-9.47, 10.53, 7.54], [-11.04, 8.69, 7.51], [1.58, 5.35, 7.74], [0.0, 0.35, 7.77], [1.58, 5.54, 9.76], [-9.47, 10.19, 9.89], [-9.47, 7.0, 9.86], [-11.04, 8.39, 10.02], [-9.46, 7.07, 12.0], [1.58, 5.27, 12.13], [-11.04, 8.5, 12.13], [0.0, 3.46, 12.26], [-11.04, 8.61, 14.26], [-9.46, 6.8, 14.39], [-9.46, 10.04, 14.39], [1.58, 4.99, 14.52], [-9.46, 10.15, 16.52], [-11.04, 8.34, 16.65], [1.58, 5.1, 16.65], [0.0, 0.06, 16.77], [1.58, 5.21, 18.78], [-9.47, 9.87, 18.9], [-9.46, 6.63, 18.9], [-11.04, 8.05, 19.03], [-9.46, 6.73, 21.02], [1.57, 4.95, 21.12], [-11.05, 8.14, 21.18], [0.01, 3.11, 21.25], [-11.04, 8.31, 23.26], [-9.47, 12.93, 23.48], [-9.48, 9.79, 23.29], [1.56, 4.61, 23.42], [-0.0, 4.05, 7.54], [-1.58, 2.21, 7.51], [-1.58, 5.35, 7.74], [0.0, 6.83, 7.77], [-1.58, 5.54, 9.76], [-0.0, 3.71, 9.89], [-0.0, 0.52, 9.86], [-1.58, 1.92, 10.02], [-0.0, 0.6, 12.0], [-1.58, 5.27, 12.13], [-1.58, 2.03, 12.13], [-3.16, 3.46, 12.26], [-1.58, 2.13, 14.26], [-0.0, 0.33, 14.39], [0.0, 3.56, 14.39], [-1.58, 4.99, 14.52], [-0.0, 3.67, 16.52], [-1.58, 1.86, 16.65], [-1.58, 5.1, 16.65], [0.0, 6.53, 16.77], [-1.58, 5.21, 18.78], [0.0, 3.39, 18.9], [0.0, 0.17, 18.9], [-1.58, 1.58, 19.01], [-0.0, 0.27, 21.01], [-1.58, 4.95, 21.1], [-1.58, 1.67, 21.16], [-3.17, 3.14, 21.29], [-1.58, 1.82, 23.22], [0.03, 6.44, 23.49], [-0.01, 3.33, 23.3], [-1.57, 4.65, 23.32], [-4.31, 4.08, 47.8], [-1.84, 1.08, 47.8], [-1.9, 3.56, 48.49], [-9.49, 12.36, 48.48], [-2.92, 7.87, 46.2], [-0.79, 4.13, 46.19], [-0.49, 6.75, 46.08], [-11.1, 9.25, 46.09], [-4.46, 4.62, 43.87], [0.81, 7.35, 43.86], [-2.07, 3.49, 43.94], [-9.51, 12.51, 43.94], [-2.9, 7.89, 41.7], [-0.81, 4.1, 41.7], [-0.53, 6.71, 41.7], [-11.1, 9.31, 41.7], [-4.48, 4.65, 39.5], [0.77, 7.33, 39.49], [-2.11, 3.47, 39.49], [-9.52, 12.55, 39.5], [-2.9, 7.89, 37.29], [-0.81, 4.1, 37.28], [-0.53, 6.71, 37.28], [-11.1, 9.31, 37.29], [-4.48, 4.65, 35.08], [0.77, 7.33, 35.08], [-2.11, 3.47, 35.08], [-9.52, 12.55, 35.08], [-2.9, 7.89, 32.87], [-0.81, 4.1, 32.87], [-0.53, 6.71, 32.87], [-11.1, 9.31, 32.87], [-4.54, 4.66, 30.64], [0.84, 7.31, 30.74], [-2.16, 3.46, 30.7], [-9.47, 12.51, 30.64], [-2.99, 7.82, 28.57], [-0.86, 4.12, 28.53], [-0.58, 6.72, 28.58], [-11.12, 9.33, 28.55], [-4.46, 4.3, 26.17], [-1.92, 1.06, 26.94], [-1.91, 3.5, 26.19], [-9.54, 12.38, 26.28], [-10.62, 7.32, 47.8], [-8.15, 4.32, 47.8], [-8.21, 6.79, 48.49], [-3.18, 9.12, 48.48], [-9.23, 11.11, 46.2], [-7.1, 7.36, 46.19], [-6.8, 9.99, 46.08], [-4.79, 6.01, 46.09], [-10.77, 7.85, 43.87], [-5.5, 10.58, 43.86], [-8.38, 6.73, 43.94], [-3.2, 9.27, 43.94], [-9.21, 11.13, 41.7], [-7.12, 7.33, 41.7], [-6.84, 9.95, 41.7], [-4.79, 6.07, 41.7], [-10.79, 7.89, 39.5], [-5.54, 10.57, 39.49], [-8.42, 6.71, 39.49], [-3.21, 9.31, 39.5], [-9.21, 11.13, 37.29], [-7.12, 7.33, 37.28], [-6.84, 9.95, 37.28], [-4.79, 6.07, 37.29], [-10.79, 7.89, 35.08], [-5.54, 10.57, 35.08], [-8.42, 6.71, 35.08], [-3.21, 9.31, 35.08], [-9.21, 11.13, 32.87], [-7.12, 7.33, 32.87], [-6.84, 9.95, 32.87], [-4.79, 6.07, 32.87], [-10.74, 7.87, 30.73], [-5.59, 10.62, 30.63], [-8.35, 6.76, 30.61], [-3.28, 9.31, 30.69], [-9.08, 10.99, 28.49], [-6.96, 7.46, 28.47], [-6.63, 10.08, 28.26], [-4.8, 5.92, 28.3], [-10.71, 7.4, 26.88], [-8.15, 4.5, 26.16], [-8.27, 7.08, 26.21], [-3.27, 9.03, 26.25]], "relaxed_positions_A": [[-6.31, 10.53, 7.54], [-7.89, 8.69, 7.51], [-7.89, 11.83, 7.74], [-9.46, 6.83, 7.77], [-7.89, 12.02, 9.76], [-6.31, 10.19, 9.89], [-6.31, 7.0, 9.86], [-7.89, 8.39, 10.02], [-6.31, 7.07, 12.0], [-7.89, 11.74, 12.13], [-7.89, 8.5, 12.13], [-9.46, 9.93, 12.26], [-7.89, 8.61, 14.26], [-6.31, 6.8, 14.39], [-6.31, 10.04, 14.39], [-7.89, 11.47, 14.52], [-6.31, 10.15, 16.52], [-7.89, 8.34, 16.65], [-7.89, 11.58, 16.65], [-9.46, 6.53, 16.77], [-7.89, 11.68, 18.78], [-6.31, 9.86, 18.91], [-6.31, 6.63, 18.9], [-7.88, 8.05, 19.04], [-6.31, 6.71, 21.04], [-7.89, 11.41, 21.14], [-7.9, 8.11, 21.17], [-9.47, 9.58, 21.28], [-7.89, 8.28, 23.22], [-9.51, 6.45, 23.57], [-6.37, 9.69, 23.31], [-7.87, 11.04, 23.46], [-6.31, 4.05, 7.54], [-4.73, 8.69, 7.51], [-7.89, 5.35, 7.74], [-6.31, 6.83, 7.77], [-7.89, 5.54, 9.76], [-6.31, 3.71, 9.89], [-3.16, 7.0, 9.86], [-4.73, 8.39, 10.02], [-3.16, 7.07, 12.0], [-7.89, 5.27, 12.13], [-4.73, 8.5, 12.13], [-6.31, 9.93, 12.26], [-4.73, 8.61, 14.26], [-3.16, 6.8, 14.39], [-6.31, 3.56, 14.39], [-7.89, 4.99, 14.52], [-6.31, 3.67, 16.52], [-4.73, 8.34, 16.65], [-7.89, 5.1, 16.65], [-6.31, 6.53, 16.77], [-7.89, 5.21, 18.78], [-6.31, 3.39, 18.93], [-3.16, 6.64, 18.91], [-4.73, 8.05, 19.05], [-3.16, 6.74, 21.03], [-7.88, 4.93, 21.19], [-4.73, 8.12, 21.2], [-6.29, 9.59, 21.29], [-4.75, 8.23, 23.27], [-6.34, 6.47, 23.69], [-3.16, 9.61, 23.48], [-7.92, 4.5, 23.82], [-3.16, 4.05, 7.54], [-1.58, 8.69, 7.51], [-4.73, 5.35, 7.74], [-3.15, 6.83, 7.77], [-4.73, 5.54, 9.76], [-3.16, 3.71, 9.89], [-0.0, 7.0, 9.86], [-1.58, 8.39, 10.02], [0.0, 7.07, 12.0], [-4.73, 5.27, 12.13], [-1.58, 8.5, 12.13], [-6.31, 3.46, 12.26], [-1.58, 8.61, 14.26], [0.0, 6.8, 14.39], [-3.16, 3.56, 14.39], [-4.73, 4.99, 14.52], [-3.16, 3.67, 16.52], [-1.58, 8.34, 16.65], [-4.73, 5.1, 16.65], [-3.16, 6.53, 16.77], [-4.73, 5.21, 18.78], [-3.16, 3.39, 18.91], [-0.0, 6.64, 18.9], [-1.59, 8.06, 19.05], [-0.0, 6.75, 21.01], [-4.73, 4.94, 21.19], [-1.58, 8.14, 21.2], [-3.16, 9.61, 21.4], [-1.55, 8.27, 23.27], [-3.1, 6.44, 23.62], [-3.08, 3.25, 23.35], [-4.71, 4.55, 23.91], [-9.47, 10.53, 7.54], [-11.04, 8.69, 7.51], [1.58, 5.35, 7.74], [0.0, 0.35, 7.77], [1.58, 5.54, 9.76], [-9.47, 10.19, 9.89], [-9.47, 7.0, 9.86], [-11.04, 8.39, 10.02], [-9.46, 7.07, 12.0], [1.58, 5.27, 12.13], [-11.04, 8.5, 12.13], [0.0, 3.46, 12.26], [-11.04, 8.61, 14.26], [-9.46, 6.8, 14.39], [-9.46, 10.04, 14.39], [1.58, 4.99, 14.52], [-9.46, 10.15, 16.52], [-11.04, 8.34, 16.65], [1.58, 5.1, 16.65], [0.0, 0.06, 16.77], [1.58, 5.21, 18.78], [-9.47, 9.86, 18.91], [-9.47, 6.63, 18.9], [-11.04, 8.05, 19.04], [-9.46, 6.72, 21.03], [1.57, 4.93, 21.13], [-11.05, 8.13, 21.19], [0.01, 3.09, 21.27], [-11.04, 8.29, 23.3], [-9.47, 12.92, 23.5], [-9.48, 9.77, 23.31], [1.56, 4.59, 23.44], [-0.0, 4.05, 7.54], [-1.58, 2.21, 7.51], [-1.58, 5.35, 7.74], [0.0, 6.83, 7.77], [-1.58, 5.54, 9.76], [-0.0, 3.71, 9.89], [-0.0, 0.52, 9.86], [-1.58, 1.92, 10.02], [0.0, 0.6, 12.0], [-1.58, 5.27, 12.13], [-1.58, 2.03, 12.13], [-3.16, 3.46, 12.26], [-1.58, 2.13, 14.26], [0.0, 0.33, 14.39], [0.0, 3.56, 14.39], [-1.58, 4.99, 14.52], [0.0, 3.67, 16.52], [-1.58, 1.86, 16.65], [-1.58, 5.1, 16.65], [0.0, 6.53, 16.77], [-1.58, 5.21, 18.78], [0.01, 3.39, 18.91], [0.0, 0.16, 18.9], [-1.58, 1.58, 19.03], [-0.0, 0.26, 21.02], [-1.58, 4.94, 21.11], [-1.57, 1.66, 21.17], [-3.18, 3.12, 21.3], [-1.58, 1.81, 23.25], [0.01, 6.42, 23.5], [-0.0, 3.3, 23.32], [-1.58, 4.62, 23.35], [-4.29, 4.08, 47.85], [-1.82, 1.08, 47.85], [-1.88, 3.56, 48.55], [-9.47, 12.36, 48.54], [-2.9, 7.87, 46.25], [-0.77, 4.13, 46.25], [-0.47, 6.75, 46.13], [-11.08, 9.25, 46.14], [-4.44, 4.62, 43.92], [0.84, 7.35, 43.92], [-2.05, 3.49, 43.99], [-9.49, 12.51, 43.99], [-2.88, 7.89, 41.76], [-0.78, 4.1, 41.76], [-0.51, 6.71, 41.76], [-11.08, 9.31, 41.76], [-4.46, 4.65, 39.55], [0.8, 7.33, 39.55], [-2.09, 3.47, 39.55], [-9.5, 12.55, 39.55], [-2.88, 7.89, 37.34], [-0.78, 4.1, 37.34], [-0.51, 6.71, 37.34], [-11.08, 9.31, 37.34], [-4.46, 4.65, 35.13], [0.8, 7.33, 35.13], [-2.09, 3.47, 35.13], [-9.5, 12.55, 35.13], [-2.88, 7.89, 32.92], [-0.78, 4.1, 32.92], [-0.51, 6.71, 32.92], [-11.08, 9.31, 32.92], [-4.52, 4.67, 30.67], [0.85, 7.32, 30.77], [-2.14, 3.47, 30.76], [-9.46, 12.51, 30.7], [-3.01, 7.85, 28.61], [-0.85, 4.11, 28.57], [-0.59, 6.72, 28.64], [-11.1, 9.34, 28.59], [-4.44, 4.3, 26.18], [-1.92, 1.08, 27.02], [-1.89, 3.51, 26.24], [-9.55, 12.38, 26.33], [-10.6, 7.32, 47.85], [-8.13, 4.32, 47.85], [-8.19, 6.79, 48.55], [-3.16, 9.12, 48.54], [-9.21, 11.11, 46.25], [-7.08, 7.36, 46.25], [-6.78, 9.99, 46.13], [-4.77, 6.01, 46.14], [-10.75, 7.85, 43.92], [-5.47, 10.58, 43.92], [-8.36, 6.73, 43.99], [-3.18, 9.27, 43.99], [-9.19, 11.13, 41.76], [-7.09, 7.33, 41.76], [-6.82, 9.95, 41.76], [-4.77, 6.07, 41.76], [-10.77, 7.89, 39.55], [-5.51, 10.57, 39.55], [-8.4, 6.71, 39.55], [-3.19, 9.31, 39.55], [-9.19, 11.13, 37.34], [-7.09, 7.33, 37.34], [-6.82, 9.95, 37.34], [-4.77, 6.07, 37.34], [-10.77, 7.89, 35.13], [-5.51, 10.57, 35.13], [-8.4, 6.71, 35.13], [-3.19, 9.31, 35.13], [-9.19, 11.13, 32.92], [-7.09, 7.33, 32.92], [-6.82, 9.95, 32.92], [-4.77, 6.07, 32.92], [-10.74, 7.88, 30.76], [-5.58, 10.64, 30.67], [-8.33, 6.78, 30.67], [-3.27, 9.32, 30.75], [-9.06, 11.01, 28.53], [-6.96, 7.47, 28.51], [-6.61, 10.1, 28.3], [-4.8, 5.92, 28.35], [-10.71, 7.4, 26.88], [-8.11, 4.5, 26.16], [-8.25, 7.09, 26.25], [-3.24, 9.02, 26.3]], "largest_force_eV_per_A": 0.059}, "run_times": ["structure search with the learned potential PET-MAD and D3 (248 atoms): 357 s on 16 vCPUs (AMD EPYC).", "r²SCAN+rVV10 potentials and edges of a bulk crystal in our DFT code, 2 runs (4 atoms): 4 to 6 s each on 16 vCPUs (AMD EPYC).", "HSE06 band edges of a bulk crystal in our DFT code, 2 runs (4 atoms): 6 to 26 s each on 16 vCPUs (AMD EPYC, Intel Xeon).", "r²SCAN+rVV10 relaxation of a slab in our DFT code, 3 runs (88 to 248 atoms): 139 to 2,593 s each on 16 vCPUs (Intel Xeon).", "r²SCAN+rVV10 single point of a slab in our DFT code (248 atoms): 513 s on 60 vCPUs (Intel Xeon).", "r²SCAN+rVV10 single point of a slab in our DFT code, 2 runs (88 to 160 atoms): 138 to 191 s each on 16 vCPUs (Intel Xeon)."]}